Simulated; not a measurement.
{"material": "F-43m BN(100) on Pm-3m KNiF₃(100)", "family": "junctions of semiconductors and insulators", "design": {"substrate": "KNiF3", "film": "BN F-43m", "fit": 1}, "method": "One abrupt interface between two stoichiometric slabs in vacuum, at 0 K, with the film strained to the substrate. Indices are on the axes of each space group's standard setting. Each crystal was relaxed beforehand in r²SCAN+rVV10 in VASP. The learned potential PET-MAD ranked its faces and endings, and with D3 chose the arrangement, and but for magnetic metals and some other magnets set the film's thinning and inner displacements and each slab's far face, which DFT holds as they are. r²SCAN+rVV10 in our DFT code (PAW, 480 eV, dipole correction) relaxed up to 6 Å on each side of the interface, and the same atoms of each slab alone, for up to three pairs of endings. The values are those of the pair with the highest work of separation less the cost of its two cuts, which is the potential's less what the bare slabs gain in DFT. Band edges are those of the unstrained bulk crystals in HSE06, plus any spin–orbit shift from r²SCAN in VASP, lined up by the atoms' potentials in each slab's middle, and followed to the interface along any field there.", "check_against_measurements": {"summary": "The valence offsets were compared with published measurements on 103 pairs, whatever face was measured, and the conduction offsets on 40, many of them derived from measured gaps. They were 0.91 and 0.93 eV off (root mean square). Half of the valence offsets were within 0.38 eV, but 19 missed by over 1 eV, and the worst by 3.9 eV. Sorted afterwards, those with a face that is said to be made neutral by a partly filled plane, or with a warning of a field, did no better than predicting no change, and those with a gap of over 6 eV were about 1.2 eV off. The work and the dipole are unchecked. About a fifth of the library was added after this comparison: most of its magnets, ordered alloys and semimetals, every crystal of over 24 atoms, and those with Pr, Nd or a noble gas.", "properties": {"valence offset": {"bar": "missed, with a mean error in a change of 0.92 eV, against a bar of 0.35 and 1.76 for predicting no change", "least_change_taken_as_resolved": "0.95 eV"}, "conduction offset": {"bar": "missed, with a mean error in a change of 0.70 eV, against a bar of 0.35 and 1.42 for predicting no change", "least_change_taken_as_resolved": "0.95 eV"}}}, "known_limit": "Our DFT code often warns that a k-mesh, which is shifted off Γ, lacks the crystal's symmetry. For 107 bulk crystals with that warning, the HSE06 gaps were within 0.1 eV of VASP's. Its effect on the slabs is untested.", "warnings": ["HSE06 can miss a magnet's gap by over 1 eV. It makes those of iron(III)'s and chromium(III)'s oxides too wide, and those of manganese(II)'s compounds too narrow.", "Nothing tests how far the two crystals would react in time, or whether this interface could be grown. Other faces, endings or oxygen contents can give very different values."], "caution": "Some of these results are doubtful; see the notes after them.", "substrate": {"formula": "KNiF3", "space_group": "Pm-3m", "lattice_lengths_A": [3.974, 3.974, 3.974], "face": "(100)", "cells_in_the_ending": 1, "outer_planes_before_relaxing": "Ni₂F₄, K₂F₂ at 2.0 Å", "on_the_relaxed_bare_face": "each element's outermost atom lies at a depth of 0.0 Å for F, 0.1 Å for Ni and 2.0 Å for K", "space_group_note": "The group is that without the spins. The cell was relaxed in a magnetic order of lower symmetry.", "hse06_gap_eV": 6.24, "r2scan_rvv10_gap_without_spin_orbit_coupling_eV": 3.26, "spin_orbit_coupling_included": false, "bare_ionisation_energy_eV": 7.9, "bare_electron_affinity_eV": 1.66}, "film": {"formula": "BN", "space_group": "F-43m", "lattice_lengths_A": [3.611, 3.611, 3.611], "face": "(100)", "cells_in_the_ending": 2, "outer_planes_before_relaxing": "B, N₂ at 0.9 Å, B₂ at 1.8 Å, N₂ at 2.7 Å", "on_the_relaxed_bare_face": "each element's outermost atom lies at a depth of 0.0 Å for B and 0.4 Å for N", "note": "The lattice lengths are the unstrained crystal's, and the bare levels the strained film's.", "hse06_gap_eV": 5.79, "r2scan_rvv10_gap_without_spin_orbit_coupling_eV": 4.96, "spin_orbit_coupling_included": false, "bare_ionisation_energy_eV": 6.08, "bare_electron_affinity_eV": 0.29}, "fit": "10 cells of BN(100) on 2 of KNiF₃(100), with [02-1] along [001], in 63.2 Å² and 260 atoms; the film is strained by −1.6% and −1.6% in the plane and +0.8% along its normal", "values": {"valence_offset_eV": 2.11, "conduction_offset_eV": 1.66, "work_of_separation_J_per_m2": 2.27, "shortest_distance_across_A": 1.37, "interface_dipole_eV": 0.29, "alignment": "staggered (type II), with the lower conduction edge in KNiF₃ and the higher valence edge in BN"}, "standard_errors": {}, "definitions": {"valence_offset_eV": "The film's valence edge less the substrate's.", "conduction_offset_eV": "The film's conduction edge less the substrate's.", "work_of_separation_J_per_m2": "The energy to part the interface into two relaxed slabs, with the film still strained.", "shortest_distance_across_A": "The shortest distance between an atom of the substrate and one of the film.", "interface_dipole_eV": "How far joining raises the film's levels against the substrate's, from where a common vacuum level puts them."}, "search": ["the learned potential PET-MAD, with D3's dispersion, relaxed 32 placings of 4 pairs of endings, and has a work of separation of 1.47 J/m² for this one", "KNiF₃ ends, before relaxing and in one cell of its face, in Ni₂F₄, K₂F₂ at 2.0 Å", "BN(100) is made neutral by a partly filled outer plane, and ends, before relaxing and in 2 cells of its face, in B, N₂ at 0.9 Å, B₂ at 1.8 Å, N₂ at 2.7 Å", "the potential has no spin, and was given Mg in place of Ni"], "other_endings": ["in the same DFT with KNiF₃ ending in K₂F₂, Ni₂F₄ at 2.0 Å, which ranks 1.75 J/m² behind: valence offset +2.52 eV, conduction offset +2.07 eV, dipole +2.25 eV and work of separation 0.54 J/m², with a bare ionisation energy of 6.35 eV for KNiF₃ and B–F nearest across (its joined cell's furthest atom, of F, moved 0.94 Å; less sure, for the start of a reaction or of mixing)", "in the same DFT with KNiF₃ ending in K₂F₂, Ni₂F₄ at 2.0 Å and BN ending in N, B₂ at 0.9 Å, N₂ at 1.8 Å, B₂ at 2.7 Å, which ranks 1.89 J/m² behind: valence offset −2.59 eV, conduction offset −3.04 eV, dipole +1.26 eV and work of separation 0.27 J/m², with a bare ionisation energy of 6.35 eV for KNiF₃, a bare ionisation energy of 10.20 eV for BN and N–K nearest across (its joined cell's furthest atom, of B, moved 0.28 Å; less sure, for next to no gap in the joined cell and states deep in a bare slab's gap)"], "bonding": "shortest distance across 1.37 Å (B–F, the film's atom first); contacts within 1.17 times their covalent radii and 0.7 Å of both atoms' shortest: B–F 7.9 per nm² at 1.37–1.43 Å, N–Ni 11.1 per nm² at 1.92–2.14 Å", "magnetism": ["bulk KNiF₃ is antiferromagnetic, with 1.7 µB on Ni, which came lowest from 4 collinear starts in VASP's r²SCAN before it was relaxed, by 38 meV for each magnetic atom; longer and non-collinear orders weren't tried, and the real crystal's may differ", "in our DFT code's spheres, which differ from VASP's, its magnetic atoms nearest the interface have 1.5 to 1.6 µB on Ni, against 1.7 µB on Ni at the bare face; inside the slab they have 1.7 µB on Ni", "KNiF₃'s cells are counted as magnetic ones, and its slab's moments needn't cancel", "with spins started as in the bulk, the joined cell has 0.0 µB, and its parts 0.0"], "moments_of_the_structures_atoms_bohr_magnetons": [0.0, 0.04, 0.0, -0.04, 1.67, -0.0, 0.0, -1.67, -0.0, -0.0, -0.0, 0.0, -0.0, -0.0, 1.67, 0.0, 0.0, -1.67, 0.0, 0.0, -0.0, -0.0, -0.0, -0.0, 1.68, -0.0, -0.0, -1.68, -0.0, -0.0, 0.0, -0.01, 0.0, 0.01, 1.65, 0.0, 0.0, -1.66, 0.0, 0.0, 0.0, -0.05, -0.0, 0.05, 1.46, 0.01, -0.01, -1.51, -0.02, 0.01, 0.0, 0.04, 0.0, -0.04, 1.67, 0.0, 0.0, -1.67, -0.0, -0.0, -0.0, 0.0, -0.0, -0.0, 1.67, -0.0, -0.0, -1.67, -0.0, -0.0, -0.0, 0.0, -0.0, -0.0, 1.67, 0.0, 0.0, -1.67, 0.0, 0.0, -0.0, 0.0, 0.0, -0.02, 1.67, -0.0, -0.0, -1.64, -0.0, -0.0, -0.0, 0.02, 0.0, -0.0, 1.47, -0.03, -0.03, -1.61, 0.03, -0.02, -0.0, 0.0, -0.0, -0.0, 0.0, -0.0, -0.0, -0.0, -0.0, 0.0, 0.0, 0.0, -0.0, 0.0, -0.0, 0.0, 0.0, -0.0, 0.0, 0.0, 0.0, -0.0, 0.0, -0.0, 0.0, 0.0, -0.0, -0.0, 0.0, 0.0, -0.0, -0.0, -0.0, 0.0, 0.0, -0.0, -0.0, -0.0, 0.0, -0.0, 0.0, 0.0, 0.0, 0.0, -0.0, 0.0, 0.0, 0.0, 0.0, 0.0, -0.0, -0.0, 0.0, -0.0, 0.0, -0.0, -0.0, -0.0, 0.0, 0.0, -0.0, 0.04, -0.05, 0.0, -0.0, -0.0, 0.0, -0.0, 0.0, 0.0, 0.0, -0.0, -0.0, 0.0, 0.0, -0.0, 0.0, -0.0, 0.0, 0.0, -0.0, 0.0, 0.0, -0.0, 0.0, 0.0, -0.0, 0.0, 0.0, -0.0, -0.0, 0.0, 0.0, -0.06, 0.0, -0.0, 0.0, -0.0, 0.0, 0.0, -0.0, 0.0, -0.0, 0.0, -0.0, -0.0, -0.0, -0.0, 0.0, 0.0, 0.0, 0.0, 0.0, 0.0, 0.0, 0.0, -0.0, 0.0, 0.0, 0.0, -0.0, 0.01, 0.01, 0.0, 0.0, 0.07, 0.08, 0.0, 0.0, 0.0, -0.0, -0.0, 0.0, 0.0, 0.0, -0.0, 0.0, 0.0, 0.0, 0.0, 0.0, 0.0, 0.0, 0.0, 0.0, 0.0, 0.0, -0.0, -0.0, 0.0, -0.0, -0.0, -0.0, -0.0, 0.0, -0.0, -0.0, -0.06, 0.06, 0.0], "structure": {"cell_A": [[5.62, 5.62, 0.0], [-5.62, 5.62, 0.0], [0.0, 0.0, 48.0]], "symbols": "K F K F Ni F F Ni F F K F K F Ni F F Ni F F K F K F Ni F F Ni F F K F K F Ni F F Ni F F K F K F Ni F F Ni F F K F K F Ni F F Ni F F K F K F Ni F F Ni F F K F K F Ni F F Ni F F K F K F Ni F F Ni F F K F K F Ni F F Ni F F B N N B B N N B B N N B B N N B B N N B B N N B B N N B B N N B B N N B B N N B B N N B B N N B B N N B B N N B B N N B B N N B B N N B B N N B B N N B B N N B B N N B B N N B B N N B B N N B B N N B B N N B B N N B B N N B B N N B B N N B B N N B B N N B B N N B B N N B B N N B B N N B B N N B B N N B B N N B B N N B", "substrate_atoms": 100, "positions_from_the_learned_potential_A": [[0.0, 2.81, 7.48], [2.81, 2.81, 7.4], [-2.81, 5.62, 7.48], [5.62, 5.62, 7.4], [2.81, 2.81, 9.37], [-1.41, 7.02, 9.39], [4.21, 4.21, 9.39], [-0.0, 0.0, 9.37], [1.4, 4.22, 9.39], [1.4, 1.41, 9.39], [-2.81, 5.62, 11.37], [-0.0, 0.0, 11.36], [-0.0, 2.81, 11.37], [2.81, 2.81, 11.36], [-0.0, 0.0, 13.34], [1.4, 4.22, 13.34], [1.4, 1.4, 13.34], [2.81, 2.81, 13.34], [-1.4, 7.02, 13.34], [-1.4, 9.84, 13.34], [0.0, 2.81, 15.32], [2.81, 2.81, 15.32], [-2.81, 5.62, 15.32], [-0.0, 0.0, 15.32], [2.81, 2.81, 17.31], [-1.4, 7.02, 17.31], [4.22, 4.22, 17.31], [0.0, 0.0, 17.31], [1.4, 4.22, 17.31], [1.4, 1.4, 17.31], [-2.81, 5.62, 19.3], [-5.62, 5.62, 19.3], [-0.0, 2.81, 19.3], [2.81, 2.81, 19.3], [5.58, 5.63, 21.27], [1.41, 4.22, 21.23], [1.36, 1.37, 21.21], [-2.84, 8.39, 21.25], [-1.37, 6.99, 21.32], [-1.4, 9.8, 21.25], [0.01, 2.73, 23.37], [2.64, 2.71, 23.18], [-2.96, 5.7, 23.12], [5.4, 5.68, 23.28], [-2.2, 7.77, 25.93], [-1.43, 6.37, 24.99], [-1.4, 9.22, 24.97], [5.08, 5.14, 25.64], [2.06, 4.8, 25.58], [1.17, 1.46, 25.58], [0.0, 8.43, 7.48], [2.81, 8.43, 7.4], [2.81, 5.62, 7.48], [-0.0, 5.62, 7.4], [-2.81, 2.81, 9.37], [4.21, 7.02, 9.39], [-1.41, 4.21, 9.39], [-0.0, 5.62, 9.37], [-4.22, 4.22, 9.39], [1.4, 7.03, 9.39], [2.81, 5.62, 11.37], [-0.0, 5.62, 11.36], [-0.0, 8.43, 11.37], [2.81, 8.43, 11.36], [-0.0, 5.62, 13.34], [1.4, 9.84, 13.34], [1.4, 7.02, 13.34], [2.81, 8.43, 13.34], [4.22, 7.02, 13.34], [-1.4, 4.22, 13.34], [0.0, 8.43, 15.32], [2.81, 8.43, 15.32], [2.81, 5.62, 15.32], [-0.0, 5.62, 15.32], [2.81, 8.43, 17.31], [4.22, 7.02, 17.31], [-1.4, 4.22, 17.31], [-0.0, 5.62, 17.31], [1.4, 9.84, 17.31], [1.4, 7.02, 17.31], [2.81, 5.62, 19.3], [0.0, 5.62, 19.3], [-0.0, 8.43, 19.3], [2.81, 8.43, 19.3], [0.05, 5.61, 21.28], [-4.2, 4.2, 21.35], [1.46, 7.06, 21.35], [-2.78, 2.84, 21.22], [-1.44, 1.44, 21.33], [-1.4, 4.22, 21.43], [0.02, 8.46, 23.09], [-2.62, 3.07, 23.96], [2.92, 5.44, 23.11], [0.4, 5.64, 23.35], [-2.98, 3.73, 25.8], [3.93, 6.75, 25.55], [-0.56, 4.2, 25.65], [0.45, 5.88, 25.25], [-4.4, 4.68, 25.05], [0.76, 7.79, 25.59], [-3.12, 4.01, 40.6], [4.18, 6.26, 40.2], [-2.56, 2.88, 40.21], [-0.31, 1.19, 39.29], [-1.43, 3.44, 39.29], [-0.88, 2.31, 38.38], [2.51, 6.82, 38.38], [-3.12, 4.0, 37.46], [3.63, 7.38, 37.46], [4.19, 6.25, 36.57], [-2.56, 2.88, 36.57], [-0.31, 1.19, 35.66], [-1.43, 3.44, 35.66], [-0.87, 2.32, 34.75], [2.5, 6.81, 34.75], [-3.12, 4.0, 33.84], [3.63, 7.38, 33.84], [4.19, 6.25, 32.93], [-2.56, 2.88, 32.93], [1.94, 7.94, 32.02], [-1.43, 3.44, 32.02], [-0.87, 2.32, 31.11], [2.5, 6.81, 31.11], [-3.12, 4.0, 30.21], [3.63, 7.37, 30.21], [4.2, 6.24, 29.31], [-2.56, 2.88, 29.33], [1.95, 7.9, 28.41], [-1.45, 3.4, 28.41], [-0.92, 2.31, 27.53], [2.52, 6.83, 27.51], [3.7, 7.21, 26.9], [0.25, 2.88, 40.6], [-3.68, 5.13, 40.2], [0.82, 1.75, 40.21], [-2.56, 5.69, 39.29], [1.94, 2.32, 39.29], [-3.13, 6.81, 38.38], [-5.36, 5.7, 38.38], [0.26, 2.88, 37.46], [-4.24, 6.25, 37.46], [-3.68, 5.13, 36.57], [0.82, 1.76, 36.57], [-2.56, 5.69, 35.66], [1.94, 2.32, 35.66], [-3.12, 6.81, 34.75], [-5.37, 5.69, 34.75], [0.25, 2.88, 33.84], [-4.24, 6.25, 33.84], [-3.68, 5.13, 32.93], [0.82, 1.76, 32.93], [-0.31, 1.19, 32.02], [1.94, 2.32, 32.02], [-3.12, 6.81, 31.11], [-5.37, 5.69, 31.11], [0.26, 2.88, 30.21], [-4.24, 6.26, 30.2], [-3.68, 5.12, 29.3], [0.83, 1.77, 29.31], [-0.3, 1.21, 28.4], [1.95, 2.36, 28.4], [-3.1, 6.82, 27.49], [-5.3, 5.73, 27.46], [-4.29, 6.48, 26.84], [1.38, 6.25, 40.6], [-2.56, 8.5, 40.2], [1.94, 5.12, 40.21], [-1.43, 9.06, 39.29], [3.06, 5.69, 39.29], [3.62, 4.56, 38.38], [1.39, 3.45, 38.38], [1.38, 6.25, 37.46], [2.5, 4.0, 37.46], [-2.56, 8.5, 36.57], [1.94, 5.13, 36.57], [-1.43, 9.06, 35.66], [3.06, 5.69, 35.66], [3.63, 4.57, 34.75], [1.38, 3.44, 34.75], [1.38, 6.25, 33.84], [2.5, 4.0, 33.84], [-2.56, 8.5, 32.93], [1.94, 5.13, 32.93], [0.82, 4.57, 32.02], [3.06, 5.69, 32.02], [3.63, 4.57, 31.11], [1.38, 3.44, 31.11], [1.37, 6.25, 30.21], [2.51, 4.01, 30.21], [-2.54, 8.51, 29.31], [1.93, 5.14, 29.3], [0.82, 4.55, 28.38], [3.07, 5.69, 28.39], [3.63, 4.57, 27.45], [1.43, 3.46, 27.51], [2.39, 4.24, 26.87], [4.75, 5.13, 40.6], [0.81, 7.38, 40.2], [-0.31, 9.62, 40.21], [1.94, 7.94, 39.29], [0.82, 10.19, 39.29], [1.37, 9.06, 38.38], [-0.86, 7.94, 38.38], [4.75, 5.13, 37.46], [0.25, 8.5, 37.46], [0.82, 7.38, 36.57], [-0.31, 9.62, 36.57], [1.94, 7.94, 35.66], [0.82, 10.19, 35.66], [1.38, 9.06, 34.75], [-0.87, 7.94, 34.75], [4.75, 5.13, 33.84], [0.25, 8.5, 33.84], [0.82, 7.38, 32.93], [-0.31, 9.62, 32.93], [-1.43, 9.06, 32.02], [0.82, 10.19, 32.02], [1.38, 9.06, 31.11], [-0.87, 7.94, 31.11], [4.76, 5.12, 30.2], [0.25, 8.5, 30.19], [0.81, 7.35, 29.29], [-0.3, 9.64, 29.28], [-1.42, 9.08, 28.36], [0.83, 10.2, 28.36], [1.37, 9.04, 27.49], [-0.83, 7.96, 27.46], [0.37, 8.33, 26.88], [-2.0, 7.38, 40.6], [-0.31, 4.01, 40.2], [-1.43, 6.25, 40.21], [0.82, 4.57, 39.29], [-0.31, 6.82, 39.29], [0.24, 5.69, 38.38], [-1.98, 4.57, 38.38], [-1.99, 7.38, 37.46], [-0.87, 5.13, 37.46], [-0.31, 4.0, 36.57], [-1.43, 6.25, 36.57], [0.82, 4.57, 35.66], [-0.31, 6.81, 35.66], [0.25, 5.69, 34.75], [-1.99, 4.57, 34.75], [-1.99, 7.38, 33.84], [-0.87, 5.13, 33.84], [-0.31, 4.0, 32.93], [-1.43, 6.25, 32.93], [-2.56, 5.69, 32.02], [-0.31, 6.81, 32.02], [0.25, 5.69, 31.11], [-1.99, 4.57, 31.11], [-1.99, 7.38, 30.2], [-0.87, 5.12, 30.2], [-0.31, 3.99, 29.29], [-1.44, 6.25, 29.29], [-2.57, 5.69, 28.38], [-0.32, 6.78, 28.37], [0.19, 5.65, 27.44], [-2.03, 4.55, 27.49], [-0.83, 4.86, 26.91]], "relaxed_positions_A": [[0.0, 2.81, 7.48], [2.81, 2.81, 7.4], [-2.81, 5.62, 7.48], [5.62, 5.62, 7.4], [2.81, 2.81, 9.37], [-1.41, 7.02, 9.39], [4.21, 4.21, 9.39], [-0.0, 0.0, 9.37], [1.4, 4.22, 9.39], [1.4, 1.41, 9.39], [-2.81, 5.62, 11.37], [-0.0, 0.0, 11.36], [-0.0, 2.81, 11.37], [2.81, 2.81, 11.36], [0.0, 0.0, 13.34], [1.4, 4.22, 13.34], [1.4, 1.4, 13.34], [2.81, 2.81, 13.34], [-1.4, 7.02, 13.34], [-1.4, 9.84, 13.34], [0.0, 2.81, 15.32], [2.81, 2.81, 15.32], [-2.81, 5.62, 15.32], [0.0, 0.0, 15.32], [2.81, 2.81, 17.31], [-1.4, 7.02, 17.31], [4.22, 4.22, 17.31], [0.0, 0.0, 17.31], [1.4, 4.22, 17.31], [1.4, 1.4, 17.31], [-2.81, 5.62, 19.3], [-5.62, 5.62, 19.3], [0.0, 2.81, 19.3], [2.81, 2.81, 19.3], [5.59, 5.63, 21.26], [1.41, 4.24, 21.21], [1.37, 1.4, 21.15], [-2.84, 8.4, 21.28], [-1.37, 7.0, 21.33], [-1.4, 9.8, 21.23], [-0.04, 2.71, 23.42], [2.57, 2.72, 23.18], [-3.05, 5.71, 23.2], [5.52, 5.69, 23.17], [-2.17, 7.72, 26.15], [-1.45, 6.35, 25.05], [-1.44, 9.15, 24.98], [4.93, 4.93, 26.1], [2.08, 4.75, 25.63], [1.09, 1.45, 25.63], [0.0, 8.43, 7.48], [2.81, 8.43, 7.4], [2.81, 5.62, 7.48], [-0.0, 5.62, 7.4], [-2.81, 2.81, 9.37], [4.21, 7.02, 9.39], [-1.41, 4.21, 9.39], [-0.0, 5.62, 9.37], [-4.22, 4.22, 9.39], [1.4, 7.03, 9.39], [2.81, 5.62, 11.37], [-0.0, 5.62, 11.36], [-0.0, 8.43, 11.37], [2.81, 8.43, 11.36], [0.0, 5.62, 13.34], [1.4, 9.84, 13.34], [1.4, 7.02, 13.34], [2.81, 8.43, 13.34], [4.22, 7.02, 13.34], [-1.4, 4.22, 13.34], [0.0, 8.43, 15.32], [2.81, 8.43, 15.32], [2.81, 5.62, 15.32], [0.0, 5.62, 15.32], [2.81, 8.43, 17.31], [4.22, 7.02, 17.31], [-1.4, 4.22, 17.31], [0.0, 5.62, 17.31], [1.4, 9.84, 17.31], [1.4, 7.02, 17.31], [2.81, 5.62, 19.3], [0.0, 5.62, 19.3], [0.0, 8.43, 19.3], [2.81, 8.43, 19.3], [0.05, 5.63, 21.34], [-4.18, 4.21, 21.28], [1.46, 7.07, 21.31], [-2.78, 2.85, 21.27], [-1.45, 1.45, 21.3], [-1.39, 4.23, 21.42], [0.06, 8.51, 23.12], [-2.69, 3.16, 24.09], [2.99, 5.4, 23.21], [0.41, 5.66, 23.39], [-3.04, 3.77, 25.99], [3.96, 6.67, 25.6], [-0.52, 4.09, 25.71], [0.42, 5.84, 25.37], [-4.51, 4.66, 25.16], [0.73, 7.78, 25.62], [-3.13, 3.97, 40.67], [4.18, 6.22, 40.27], [-2.56, 2.84, 40.27], [-0.32, 1.16, 39.36], [-1.44, 3.41, 39.36], [-0.89, 2.28, 38.44], [2.5, 6.79, 38.44], [-3.12, 3.97, 37.53], [3.62, 7.34, 37.53], [4.18, 6.22, 36.63], [-2.56, 2.85, 36.63], [-0.31, 1.16, 35.72], [-1.44, 3.41, 35.72], [-0.88, 2.29, 34.81], [2.5, 6.78, 34.81], [-3.12, 3.97, 33.9], [3.62, 7.34, 33.9], [4.18, 6.22, 32.99], [-2.56, 2.85, 32.99], [1.93, 7.91, 32.08], [-1.44, 3.41, 32.08], [-0.88, 2.29, 31.17], [2.5, 6.78, 31.17], [-3.13, 3.97, 30.27], [3.62, 7.34, 30.27], [4.19, 6.2, 29.36], [-2.58, 2.85, 29.39], [1.95, 7.86, 28.46], [-1.46, 3.35, 28.47], [-0.94, 2.27, 27.57], [2.49, 6.79, 27.55], [3.67, 7.19, 26.9], [0.24, 2.85, 40.67], [-3.69, 5.1, 40.27], [0.81, 1.72, 40.27], [-2.56, 5.66, 39.36], [1.93, 2.29, 39.36], [-3.14, 6.78, 38.44], [-5.36, 5.66, 38.44], [0.25, 2.85, 37.53], [-4.25, 6.22, 37.53], [-3.69, 5.1, 36.63], [0.81, 1.72, 36.63], [-2.56, 5.66, 35.72], [1.93, 2.29, 35.72], [-3.12, 6.78, 34.81], [-5.37, 5.66, 34.81], [0.25, 2.85, 33.9], [-4.25, 6.22, 33.9], [-3.69, 5.1, 32.99], [0.81, 1.72, 32.99], [-0.31, 1.16, 32.08], [1.93, 2.29, 32.08], [-3.12, 6.78, 31.17], [-5.37, 5.66, 31.17], [0.25, 2.85, 30.27], [-4.25, 6.23, 30.26], [-3.68, 5.1, 29.36], [0.81, 1.74, 29.37], [-0.32, 1.19, 28.45], [1.94, 2.33, 28.46], [-3.15, 6.79, 27.54], [-5.31, 5.71, 27.54], [-4.33, 6.47, 26.84], [1.37, 6.22, 40.67], [-2.57, 8.47, 40.27], [1.93, 5.09, 40.27], [-1.44, 9.03, 39.36], [3.06, 5.66, 39.36], [3.61, 4.53, 38.44], [1.38, 3.41, 38.44], [1.37, 6.22, 37.53], [2.5, 3.97, 37.53], [-2.56, 8.47, 36.63], [1.93, 5.1, 36.63], [-1.44, 9.03, 35.72], [3.06, 5.66, 35.72], [3.62, 4.53, 34.81], [1.37, 3.41, 34.81], [1.37, 6.22, 33.9], [2.5, 3.97, 33.9], [-2.56, 8.47, 32.99], [1.93, 5.1, 32.99], [0.81, 4.53, 32.08], [3.06, 5.66, 32.08], [3.62, 4.53, 31.17], [1.37, 3.41, 31.17], [1.37, 6.22, 30.27], [2.5, 3.98, 30.27], [-2.54, 8.47, 29.37], [1.92, 5.11, 29.36], [0.8, 4.51, 28.44], [3.04, 5.67, 28.45], [3.6, 4.5, 27.51], [1.41, 3.43, 27.57], [2.36, 4.16, 26.89], [4.74, 5.1, 40.67], [0.81, 7.35, 40.27], [-0.32, 9.59, 40.27], [1.93, 7.91, 39.36], [0.81, 10.15, 39.36], [1.36, 9.02, 38.44], [-0.87, 7.91, 38.44], [4.74, 5.1, 37.53], [0.25, 8.47, 37.53], [0.81, 7.34, 36.63], [-0.31, 9.59, 36.63], [1.93, 7.91, 35.72], [0.81, 10.15, 35.72], [1.37, 9.03, 34.81], [-0.88, 7.91, 34.81], [4.74, 5.1, 33.9], [0.25, 8.47, 33.9], [0.81, 7.34, 32.99], [-0.31, 9.59, 32.99], [-1.44, 9.03, 32.08], [0.81, 10.15, 32.08], [1.37, 9.03, 31.17], [-0.88, 7.91, 31.17], [4.75, 5.1, 30.27], [0.25, 8.46, 30.26], [0.8, 7.32, 29.35], [-0.31, 9.6, 29.35], [-1.42, 9.04, 28.45], [0.83, 10.18, 28.44], [1.37, 9.02, 27.54], [-0.81, 7.93, 27.53], [0.39, 8.28, 26.89], [-2.0, 7.34, 40.67], [-0.32, 3.97, 40.27], [-1.44, 6.22, 40.27], [0.81, 4.53, 39.36], [-0.32, 6.78, 39.36], [0.24, 5.65, 38.44], [-1.99, 4.54, 38.44], [-2.0, 7.34, 37.53], [-0.88, 5.1, 37.53], [-0.31, 3.97, 36.63], [-1.44, 6.22, 36.63], [0.81, 4.53, 35.72], [-0.31, 6.78, 35.72], [0.25, 5.66, 34.81], [-2.0, 4.53, 34.81], [-2.0, 7.34, 33.9], [-0.88, 5.1, 33.9], [-0.31, 3.97, 32.99], [-1.44, 6.22, 32.99], [-2.56, 5.66, 32.08], [-0.31, 6.78, 32.08], [0.25, 5.66, 31.17], [-2.0, 4.53, 31.17], [-2.0, 7.34, 30.27], [-0.88, 5.09, 30.26], [-0.33, 3.96, 29.36], [-1.45, 6.22, 29.34], [-2.58, 5.66, 28.42], [-0.33, 6.74, 28.42], [0.17, 5.61, 27.48], [-2.04, 4.53, 27.53], [-0.82, 4.79, 26.92]], "largest_force_eV_per_A": 0.156}, "notes_on_the_results": {"warnings": ["BN's bare levels, and so the dipole, are those of its partly filled plane, and may be far from a real surface's. So may the line-up, where the crystals hardly bond.", "The joined cell has rearranged, moving an atom of Ni in KNiF₃ by 1.3 Å, and another search could end elsewhere.", "The crystals have begun to react or mix, and the values include that. These atoms have lost at least half of their shortest bonds to their own crystal, and are bonded to the other: 3 F of KNiF₃ (from Ni to B)."]}, "run_times": ["structure search with the learned potential PET-MAD and D3 (260 atoms): 907 s on 16 vCPUs (Intel Xeon).", "r²SCAN+rVV10 potentials and edges of a bulk crystal in our DFT code, 2 runs (2 to 10 atoms): 5 to 12 s each on 16 vCPUs (AMD EPYC, Intel Xeon).", "HSE06 band edges of a bulk crystal in our DFT code, 2 runs (2 to 10 atoms): 6 to 20 s each on 16 vCPUs (AMD EPYC).", "r²SCAN+rVV10 relaxation of a slab in our DFT code, 8 runs (100 to 260 atoms): 87 to 3,788 s each on 16 vCPUs (AMD EPYC, Intel Xeon).", "r²SCAN+rVV10 single point of a slab in our DFT code, 3 runs (260 atoms): 409 to 964 s each on 60 vCPUs (AMD EPYC, Intel Xeon).", "r²SCAN+rVV10 single point of a slab in our DFT code, 4 runs (100 to 160 atoms): 79 to 191 s each on 16 vCPUs (AMD EPYC, Intel Xeon)."]}